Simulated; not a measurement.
{"formula": "Pa2CH2", "space_group": "P-3m1", "property": "orbital make-up of the electronic states", "method": {"name": "r²SCAN, with Löwdin's projections of the states", "program": "our DFT code", "known_error": "In our tests on 61 crystals, our DFT code and VASP agreed within 0.05 eV on a centre and 1 point on a share nine times in ten, but another choice of orbitals often changes a share by 10 to 60% of itself, and typically moves a centre by 0.1 eV, or by 0.3 for an early metal's d and 0.7 for a metal's p."}, "notes": ["Our DFT code projects the states on free atoms' orbitals, made orthogonal by Löwdin's method, and our own script averages over energy, so counts and shares are approximate.", "A shell's centre is the mean energy of the middle 80% of its filled states, over all its element's atoms, and its marks are the means around their 10% and 90% points. Its count includes its share of the bonds, so a formally empty shell has one too.", "Energies are from the Fermi level, and states are counted down to −12 eV, or −17 for Pa 6d and C 2p. A shell may have gaps between its marks, so its centre is a mean and needn't be a level. Weight in a distant band can pull a mark far out, and the centre too.", "In reality the 5f states of Pa are much changed by spin–orbit coupling and by correlation, which are left out, so their figures are only a rough guide.", "Densities of states are of both spins, and are converged to about 5%, except beside narrow peaks and in dips. Those at the Fermi level are averaged over about 0.1 eV, so beside a steep edge they take in its tail.", "The rest of the states lies in shells that aren't named, such as most elements' outer s, or in no orbital, as between the atoms. Most metals' empty p shells aren't projected on, so their neighbours' counts and shares take in part of that weight.", "The d shell of Pa is wide enough to take in part of the neighbours' states, so its weight in the filled states and at the Fermi level can be too high.", "The remaining notes are on the crystal's structure and ground state.", "Few compounds of Pa have been made, so a missing competing phase is likelier than usual.", "DFT can miss strong correlation in the 5f bands of protactinium, so the real states at the Fermi level may be quite different."], "structure": {"cell": {"a": 3.575, "c": 6.189}, "sites": [["Pa", "2d", "1/3", "2/3", 0.2279], ["C", "1a", 0, 0, 0], ["H", "2d", "1/3", "2/3", 0.6064]], "relaxed_in": "r²SCAN", "starting_structure": "a guess, made by putting other elements into another crystal's structure, and relaxing or resizing it with learned potentials"}, "values": {"filled_shells": {"Pa 6d": {"electrons_per_atom": 2.8, "centre_eV": null, "lower_mark_eV": null, "upper_mark_eV": -0.6}, "Pa 5f": {"electrons_per_atom": 1.5, "centre_eV": -1.61, "lower_mark_eV": -4.7, "upper_mark_eV": -0.1}, "C 2p": {"electrons_per_atom": 2.9, "centre_eV": -2.75, "lower_mark_eV": -4.2, "upper_mark_eV": -1.7}, "H 1s": {"electrons_per_atom": 1.0, "centre_eV": -5.27, "lower_mark_eV": -6.4, "upper_mark_eV": -2.7}}, "states_at_the_fermi_level_per_eV_per_atom": 0.51, "mean_states_per_eV_per_atom_in_ranges_from_the_fermi_level": {"−1.5 to 0 eV": 0.49, "−0.3 to 0 eV": 0.63, "0 to 0.3 eV": 0.58, "0 to 1.5 eV": 2.69}, "shares_at_the_fermi_level_percent": {"Pa 5f": 68, "Pa 6d": 23, "C 2p": 4, "H 1s": 1, "the rest": 4}, "states_at_the_fermi_level_per_eV_per_atom_of_its_element": {"Pa 6d": 0.29, "Pa 5f": 0.87, "C 2p": 0.1, "H 1s": 0.009}}, "ground_state": {"method": "r²SCAN", "program": "our DFT code", "energy_above_hull_meV_per_atom": 0, "magnetic_order": "none"}, "notes_on_the_results": {"notes": ["Part of Pa 6d lies far down, among the s bands, which pull its lower mark down to −8.0 eV, and can pull its centre too, which comes out at −3.17 eV, so neither is given as a value.", "Within 1.5 eV of the Fermi level the density of states, per eV and atom and averaged over about 0.1 eV, is highest (5.05) at +0.80 eV. It stays above half of that from +0.58 to +1.23 eV. Within 1.5 eV of the Fermi level it is lowest (0.29) at −0.95 eV."]}, "run_times": {"this_property": ["Our DFT code, r²SCAN single point with density of states (5 atoms, 726 k-points, 4,851-point k-mesh for the density of states): 22 s on 4 vCPUs (Intel Xeon)."]}}